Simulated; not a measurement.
{"material": "P6₃/mmc Ti₂AlN(0001) on P-3m1 Rb₂PtC₂(11-20)", "family": "metals on semiconductors and insulators", "design": {"substrate": "Rb2PtC2", "film": "Ti2AlN", "fit": 1}, "method": "One abrupt interface between two stoichiometric slabs in vacuum, at 0 K, with the film strained to the substrate. Indices are on the axes of each space group's standard setting. Each crystal was relaxed beforehand in r²SCAN+rVV10 in VASP. The learned potential PET-MAD ranked its faces and endings, and with D3 chose the arrangement, and but for magnetic metals and some other magnets set the film's thinning and inner displacements and each slab's far face, which DFT holds as they are. r²SCAN+rVV10 in our DFT code (PAW, 480 eV, dipole correction) relaxed up to 6 Å on each side of the interface, and the same atoms of each slab alone, for up to three pairs of endings. The values are those of the pair with the highest work of separation less the cost of its two cuts, which is the potential's less what the bare slabs gain in DFT. Band edges are those of the unstrained bulk crystals in HSE06, plus any spin–orbit shift from r²SCAN in VASP, lined up by the atoms' potentials in each slab's middle, and followed to the interface along any field there.", "check_against_measurements": {"summary": "The barriers were compared with published measurements on 249 pairs, whatever face was measured and with a pair's two barriers related by its measured gap, and were 0.45 eV off for electrons and 0.53 for holes (root mean square), with the largest misses on wide gaps. Their differences between two substrates under one metal beat predicting none, though for electrons only narrowly without the gaps of over 5 eV, but those between two metals on one substrate didn't: they were 0.44 eV off against 0.38, though 70% of those measured at 0.2 eV or more had the right sign. The works were compared with those of 62 pairs, mostly from liquid drops on ceramics or glass and then raised by 28% (the median by which the solid metals' calculated surface energies exceed their liquids' measured surface tensions), and were 0.76 J/m² too high on average, most of all on nitrides, SiC and diamond, and their differences were worse than predicting none (1.04 against 0.54 J/m²). The dipole is unchecked. Where two metals' barriers were calculated to differ by 0.65 eV or more, the measured difference was typically a third of that, so a ranking of metals is the calculation's, and may not hold in real contacts. The 25 electron barriers that were calculated at 0.6 eV or less, with 1.5 eV or more for holes, were 0.5 eV too low on average. About a fifth of the library was added after this comparison: most of its magnets, ordered alloys and semimetals, every crystal of over 24 atoms, and those with Pr, Nd or a noble gas. Eleven electron barriers with those metals, seven of them Cr's, were then 0.77 eV off, or 0.43 without Cr on BN, which was 2.2 eV too low. Three more were stopped unfinished.", "properties": {"electron barrier": {"bar": "missed, with an error in a change of substrate of 0.63 eV, against a bar of 0.40 and 1.31 for predicting no change", "least_change_taken_as_resolved": "0.65 eV"}, "hole barrier": {"bar": "missed, with an error in a change of substrate of 0.80 eV, against a bar of 0.40 and 1.71 for predicting no change", "least_change_taken_as_resolved": "0.8 eV"}}, "failed": {"a barrier's change between two metals on one substrate": "an error of 0.44 eV, against a bar of 0.40 and 0.38 for predicting no change", "work of separation": "an error in a change of 1.04 J/m², against a bar of 0.45 and 0.54 for predicting no change"}}, "known_limit": "Against measurements of liquid metals on crystals with a gap, this method's works of separation did worse than predicting no change. They are those of ideal, clean faces, and can be many times the measured ones, above all on diamond, SiC and nitrides.", "warnings": ["Nothing tests how far the two crystals would react in time, or whether this interface could be grown. Other faces, endings or oxygen contents can give very different values."], "caution": "Some of these results are doubtful; see the notes after them.", "substrate": {"formula": "Rb2PtC2", "space_group": "P-3m1", "lattice_lengths_A": [5.352, 5.352, 5.191], "face": "(11-20)", "cells_in_the_ending": 1, "outer_planes_before_relaxing": "Rb₂PtC₂, Rb₂PtC₂ at 2.7 Å", "on_the_relaxed_bare_face": "each element's outermost atom lies at a depth of 0.0 Å for Rb, 0.2 Å for C and 0.2 Å for Pt", "hse06_gap_eV": 1.49, "r2scan_rvv10_gap_without_spin_orbit_coupling_eV": 1.19, "spin_orbit_coupling_included": true, "bare_ionisation_energy_eV": 2.99, "bare_electron_affinity_eV": 1.5}, "film": {"formula": "Ti2AlN", "space_group": "P6_3/mmc", "lattice_lengths_A": [2.975, 2.975, 13.605], "face": "(0001)", "cells_in_the_ending": 1, "outer_planes_before_relaxing": "Ti, N at 1.2 Å, Ti at 2.3 Å", "on_the_relaxed_bare_face": "each element's outermost atom lies at a depth of 0.0 Å for Ti, 1.1 Å for N and 4.5 Å for Al", "note": "The lattice lengths are the unstrained crystal's, and the bare levels the strained film's.", "bare_work_function_eV": 4.92}, "fit": "6 cells of Ti₂AlN(0001) on 1 of Rb₂PtC₂(11-20), with [1-100] along [0001], in 48.1 Å² and 93 atoms; the film is strained by +3.9% and +0.7% in the plane and −1.1% along its normal", "values": {"electron_barrier_eV": 0.5, "hole_barrier_eV": 0.99, "work_of_separation_J_per_m2": 1.65, "shortest_distance_across_A": 2.25, "interface_dipole_eV": 2.92}, "standard_errors": {}, "definitions": {"electron_barrier_eV": "The substrate's conduction edge less the Fermi level.", "hole_barrier_eV": "The Fermi level less the substrate's valence edge.", "work_of_separation_J_per_m2": "The energy to part the interface into two relaxed slabs, with the film still strained.", "shortest_distance_across_A": "The shortest distance between an atom of the substrate and one of the film.", "interface_dipole_eV": "How far joining raises the film's levels against the substrate's, from where a common vacuum level puts them."}, "search": ["the learned potential PET-MAD, with D3's dispersion, relaxed 32 placings of 2 pairs of endings, and has a work of separation of 1.74 J/m² for this one", "Rb₂PtC₂ ends, before relaxing and in one cell of its face, in Rb₂PtC₂, Rb₂PtC₂ at 2.7 Å", "Ti₂AlN ends, before relaxing and in one cell of its face, in Ti, N at 1.2 Å, Ti at 2.3 Å"], "other_endings": ["in the same DFT with Ti₂AlN ending in Al, Ti at 2.2 Å, which ranks 0.50 J/m² behind: electron barrier 0.14 eV, hole barrier 1.35 eV, dipole +2.40 eV and work of separation 1.13 J/m², with a bare work function of 4.04 eV for Ti₂AlN and Al–C nearest across (its joined cell's furthest atom, of Pt, moved 0.81 Å; less sure, for charge in r²SCAN's own bands)"], "bonding": "shortest distance across 2.25 Å (Ti–C, the film's atom first); contacts within 1.17 times their covalent radii and 0.7 Å of both atoms' shortest: Ti–C 8.3 per nm² at 2.25–2.33 Å, Ti–Pt 6.2 per nm² at 2.58–2.80 Å, Ti–Rb 6.2 per nm² at 3.24–3.77 Å", "structure": {"cell_A": [[5.191, 0.0, 0.0], [0.0, 9.27, 0.0], [0.0, 0.0, 50.4]], "symbols": "Rb Rb Pt C C Rb Rb Pt C C Rb Rb Pt C C Rb Rb Pt C C Rb Rb Pt C C Rb Rb Pt C C Rb Rb Pt C C Rb Rb Pt C C Rb Rb Pt C C Al Ti N Ti Al Ti N Ti Al Ti N Ti Al Ti N Ti Al Ti N Ti Al Ti N Ti Al Ti N Ti Al Ti N Ti Al Ti N Ti Al Ti N Ti Al Ti N Ti Al Ti N Ti", "substrate_atoms": 45, "positions_from_the_learned_potential_A": [[3.57, 6.46, 7.48], [1.69, 2.85, 7.47], [0.03, 0.02, 7.77], [3.25, 0.05, 7.77], [1.99, 9.26, 7.77], [3.75, 1.61, 10.29], [1.46, 7.68, 10.28], [0.02, 4.64, 10.0], [3.25, 4.66, 10.03], [1.99, 4.63, 10.03], [3.72, 6.18, 12.84], [1.47, 3.09, 12.84], [0.0, 0.0, 12.84], [3.23, 0.0, 12.84], [1.96, 0.0, 12.84], [3.72, 1.54, 15.51], [1.47, 7.72, 15.51], [0.0, 4.63, 15.51], [3.23, 4.63, 15.51], [1.96, 4.63, 15.51], [3.72, 6.18, 18.19], [1.47, 3.09, 18.19], [0.0, 0.0, 18.19], [3.23, 0.0, 18.19], [1.96, 0.0, 18.19], [3.72, 1.54, 20.86], [1.47, 7.72, 20.86], [0.0, 4.63, 20.86], [3.23, 4.63, 20.86], [1.96, 4.63, 20.86], [3.72, 6.18, 23.54], [1.47, 3.09, 23.54], [0.0, 0.0, 23.54], [3.23, 0.0, 23.54], [1.96, 0.0, 23.54], [3.86, 1.52, 26.21], [1.32, 7.73, 26.22], [5.18, 4.64, 26.1], [3.22, 4.62, 26.09], [1.96, 4.66, 26.09], [3.6, 6.25, 28.59], [1.56, 2.93, 28.53], [4.96, 0.15, 29.72], [3.02, 0.15, 29.63], [1.8, 0.17, 30.16], [1.74, 6.42, 42.93], [0.89, 7.97, 40.72], [0.02, 6.43, 39.57], [1.76, 6.43, 38.44], [0.9, 7.97, 36.25], [1.76, 6.42, 34.05], [0.03, 6.41, 32.96], [0.91, 7.98, 31.77], [1.74, 0.24, 42.93], [0.89, 1.79, 40.72], [0.02, 0.25, 39.57], [1.76, 0.25, 38.44], [0.9, 1.79, 36.25], [1.75, 0.25, 34.06], [0.02, 0.24, 32.94], [0.89, 1.74, 31.78], [4.34, 7.97, 42.93], [3.48, 0.24, 40.72], [2.62, 7.97, 39.57], [4.35, 7.97, 38.44], [3.5, 0.25, 36.25], [4.36, 7.97, 34.04], [2.62, 7.96, 32.94], [3.41, 0.25, 31.83], [1.74, 3.33, 42.93], [0.89, 4.88, 40.72], [0.02, 3.34, 39.57], [1.76, 3.34, 38.44], [0.9, 4.88, 36.25], [1.75, 3.33, 34.03], [0.03, 3.36, 32.94], [0.89, 4.91, 31.75], [4.34, 1.79, 42.93], [3.48, 3.33, 40.72], [2.62, 1.79, 39.57], [4.35, 1.79, 38.44], [3.5, 3.34, 36.25], [4.35, 1.8, 34.04], [2.62, 1.81, 32.92], [3.51, 3.39, 31.82], [4.34, 4.88, 42.93], [3.48, 6.42, 40.72], [2.62, 4.88, 39.57], [4.35, 4.88, 38.44], [3.5, 6.43, 36.25], [4.36, 4.88, 34.07], [2.62, 4.88, 32.96], [3.48, 6.39, 31.85]], "relaxed_positions_A": [[3.57, 6.46, 7.48], [1.69, 2.85, 7.47], [0.03, 0.02, 7.77], [3.25, 0.05, 7.77], [1.99, 9.26, 7.77], [3.75, 1.61, 10.29], [1.46, 7.68, 10.28], [0.02, 4.64, 10.0], [3.25, 4.66, 10.03], [1.99, 4.63, 10.03], [3.72, 6.18, 12.84], [1.47, 3.09, 12.84], [0.0, 0.0, 12.84], [3.23, 0.0, 12.84], [1.96, 0.0, 12.84], [3.72, 1.54, 15.51], [1.47, 7.72, 15.51], [0.0, 4.63, 15.51], [3.23, 4.63, 15.51], [1.96, 4.63, 15.51], [3.72, 6.18, 18.19], [1.47, 3.09, 18.19], [0.0, 0.0, 18.19], [3.23, 0.0, 18.19], [1.96, 0.0, 18.19], [3.72, 1.54, 20.86], [1.47, 7.72, 20.86], [0.0, 4.63, 20.86], [3.23, 4.63, 20.86], [1.96, 4.63, 20.86], [3.72, 6.18, 23.54], [1.47, 3.09, 23.54], [0.0, 0.0, 23.54], [3.23, 0.0, 23.54], [1.96, 0.0, 23.54], [3.86, 1.56, 26.25], [1.38, 7.8, 26.37], [5.23, 4.67, 26.1], [3.27, 4.65, 26.09], [2.0, 4.69, 26.1], [3.69, 6.22, 28.66], [1.58, 2.93, 28.61], [4.85, 0.13, 29.73], [2.9, 0.1, 29.58], [1.7, 0.09, 30.2], [1.67, 6.22, 42.96], [0.82, 7.76, 40.75], [-0.05, 6.22, 39.61], [1.69, 6.22, 38.48], [0.83, 7.77, 36.29], [1.66, 6.24, 34.07], [-0.05, 6.24, 32.92], [0.82, 7.82, 31.72], [1.67, 0.04, 42.96], [0.82, 1.59, 40.75], [-0.05, 0.04, 39.61], [1.69, 0.04, 38.48], [0.83, 1.59, 36.29], [1.67, 0.04, 34.09], [-0.06, 0.04, 32.92], [0.82, 1.54, 31.77], [4.27, 7.76, 42.96], [3.41, 0.04, 40.75], [2.55, 7.77, 39.61], [4.28, 7.77, 38.48], [3.43, 0.04, 36.29], [4.27, 7.77, 34.06], [2.52, 7.76, 32.9], [3.29, 0.04, 31.79], [1.67, 3.13, 42.96], [0.82, 4.68, 40.75], [-0.05, 3.13, 39.61], [1.69, 3.13, 38.48], [0.83, 4.68, 36.29], [1.67, 3.12, 34.08], [-0.05, 3.12, 32.92], [0.82, 4.68, 31.85], [4.27, 1.58, 42.96], [3.41, 3.13, 40.75], [2.55, 1.59, 39.61], [4.28, 1.59, 38.48], [3.43, 3.13, 36.29], [4.27, 1.59, 34.06], [2.53, 1.6, 32.9], [3.42, 3.19, 31.85], [4.27, 4.67, 42.96], [3.41, 6.22, 40.75], [2.55, 4.68, 39.61], [4.28, 4.68, 38.48], [3.43, 6.22, 36.29], [4.28, 4.67, 34.09], [2.53, 4.67, 32.96], [3.41, 6.17, 31.89]], "largest_force_eV_per_A": 0.14}, "notes_on_the_results": {"warnings": ["The joined cell has rearranged, moving an atom of C in Rb₂PtC₂ by 1.3 Å, and another search could end elsewhere."]}, "run_times": ["structure search with the learned potential PET-MAD and D3 (93 atoms): 158 s on 16 vCPUs (AMD EPYC).", "r²SCAN+rVV10 potentials and edges of a bulk crystal in our DFT code (5 atoms): 4 s on 16 vCPUs (AMD EPYC).", "HSE06 band edges of a bulk crystal in our DFT code (5 atoms): 6 s on 16 vCPUs (AMD EPYC).", "r²SCAN+rVV10 relaxation of a slab in our DFT code, 5 runs (45 to 93 atoms): 41 to 1,422 s each on 16 vCPUs (AMD EPYC, Intel Xeon).", "r²SCAN+rVV10 single point of a slab in our DFT code, 5 runs (45 to 93 atoms): 34 to 307 s each on 16 vCPUs (AMD EPYC, Intel Xeon)."]}